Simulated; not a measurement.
{"material": "Pm-3m BaNbO₃(110) on I-42d CuInSe₂(110)", "family": "metals on semiconductors and insulators", "design": {"substrate": "CuInSe2", "film": "BaNbO3", "fit": 1}, "method": "One abrupt interface between two stoichiometric slabs in vacuum, at 0 K, with the film strained to the substrate. Indices are on the axes of each space group's standard setting. Each crystal was relaxed beforehand in r²SCAN+rVV10 in VASP. The learned potential PET-MAD ranked its faces and endings, and with D3 chose the arrangement, and but for magnetic metals and some other magnets set the film's thinning and inner displacements and each slab's far face, which DFT holds as they are. r²SCAN+rVV10 in our DFT code (PAW, 480 eV, dipole correction) relaxed up to 6 Å on each side of the interface, and the same atoms of each slab alone, for up to three pairs of endings. The values are those of the pair with the highest work of separation less the cost of its two cuts, which is the potential's less what the bare slabs gain in DFT. Band edges are those of the unstrained bulk crystals in HSE06, plus any spin–orbit shift from r²SCAN in VASP, lined up by the atoms' potentials in each slab's middle, and followed to the interface along any field there.", "check_against_measurements": {"summary": "The barriers were compared with published measurements on 249 pairs, whatever face was measured and with a pair's two barriers related by its measured gap, and were 0.45 eV off for electrons and 0.53 for holes (root mean square), with the largest misses on wide gaps. Their differences between two substrates under one metal beat predicting none, though for electrons only narrowly without the gaps of over 5 eV, but those between two metals on one substrate didn't: they were 0.44 eV off against 0.38, though 70% of those measured at 0.2 eV or more had the right sign. The works were compared with those of 62 pairs, mostly from liquid drops on ceramics or glass and then raised by 28% (the median by which the solid metals' calculated surface energies exceed their liquids' measured surface tensions), and were 0.76 J/m² too high on average, most of all on nitrides, SiC and diamond, and their differences were worse than predicting none (1.04 against 0.54 J/m²). The dipole is unchecked. Where two metals' barriers were calculated to differ by 0.65 eV or more, the measured difference was typically a third of that, so a ranking of metals is the calculation's, and may not hold in real contacts. The 25 electron barriers that were calculated at 0.6 eV or less, with 1.5 eV or more for holes, were 0.5 eV too low on average. About a fifth of the library was added after this comparison: most of its magnets, ordered alloys and semimetals, every crystal of over 24 atoms, and those with Pr, Nd or a noble gas. Eleven electron barriers with those metals, seven of them Cr's, were then 0.77 eV off, or 0.43 without Cr on BN, which was 2.2 eV too low. Three more were stopped unfinished.", "properties": {"electron barrier": {"bar": "missed, with an error in a change of substrate of 0.63 eV, against a bar of 0.40 and 1.31 for predicting no change", "least_change_taken_as_resolved": "0.65 eV"}, "hole barrier": {"bar": "missed, with an error in a change of substrate of 0.80 eV, against a bar of 0.40 and 1.71 for predicting no change", "least_change_taken_as_resolved": "0.8 eV"}}, "failed": {"a barrier's change between two metals on one substrate": "an error of 0.44 eV, against a bar of 0.40 and 0.38 for predicting no change", "work of separation": "an error in a change of 1.04 J/m², against a bar of 0.45 and 0.54 for predicting no change"}}, "known_limit": "Against measurements of liquid metals on crystals with a gap, this method's works of separation did worse than predicting no change. They are those of ideal, clean faces, and can be many times the measured ones, above all on diamond, SiC and nitrides. Our DFT code often warns that a k-mesh, which is shifted off Γ, lacks the crystal's symmetry. For 107 bulk crystals with that warning, the HSE06 gaps were within 0.1 eV of VASP's. Its effect on the slabs is untested.", "warnings": ["BaNbO₃ is taken to have no magnetic order, and so has no spin here, whether or not r²SCAN would give it a moment.", "Nothing tests how far the two crystals would react in time, or whether this interface could be grown. Other faces, endings or oxygen contents can give very different values."], "caution": "Some of these results are doubtful; see the notes after them.", "substrate": {"formula": "CuInSe2", "space_group": "I-42d", "lattice_lengths_A": [5.786, 5.786, 11.613], "face": "(110)", "cells_in_the_ending": 1, "outer_planes_before_relaxing": "CuInSe₂, CuInSe₂ at 2.2 Å", "on_the_relaxed_bare_face": "each element's outermost atom lies at a depth of 0.0 Å for Se, 0.9 Å for In and 0.9 Å for Cu", "hse06_gap_eV": 0.74, "r2scan_rvv10_gap_without_spin_orbit_coupling_eV": 0.03, "spin_orbit_coupling_included": true, "bare_ionisation_energy_eV": 5.55, "bare_electron_affinity_eV": 4.81}, "film": {"formula": "BaNbO3", "space_group": "Pm-3m", "lattice_lengths_A": [4.087, 4.087, 4.087], "face": "(110)", "cells_in_the_ending": 1, "outer_planes_before_relaxing": "O, BaNbO at 1.4 Å, O₂ at 2.9 Å (the cut goes through a plane of O₂, and leaves it partly filled, with O)", "on_the_relaxed_bare_face": "each element's outermost atom lies at a depth of 0.0 Å for O, 1.1 Å for Ba and 1.2 Å for Nb", "note": "The lattice lengths are the unstrained crystal's, and the bare levels the strained film's.", "bare_work_function_eV": 3.08}, "fit": "2 cells of BaNbO₃(110) on 1 of CuInSe₂(110), with [1-11] along [1-11], in 47.5 Å² and 84 atoms; the film is strained by +0.5% and +0.1% in the plane and −0.1% along its normal", "values": {"electron_barrier_eV": -0.67, "hole_barrier_eV": 1.41, "work_of_separation_J_per_m2": 1.14, "shortest_distance_across_A": 2.23, "interface_dipole_eV": -1.07}, "standard_errors": {"electron_barrier_eV": 0.67, "hole_barrier_eV": 0.67, "interface_dipole_eV": 0.67}, "definitions": {"electron_barrier_eV": "The substrate's conduction edge less the Fermi level.", "hole_barrier_eV": "The Fermi level less the substrate's valence edge.", "work_of_separation_J_per_m2": "The energy to part the interface into two relaxed slabs, with the film still strained.", "shortest_distance_across_A": "The shortest distance between an atom of the substrate and one of the film.", "interface_dipole_eV": "How far joining raises the film's levels against the substrate's, from where a common vacuum level puts them.", "standard_errors": "Rough allowances for tied endings, a field in a slab, charge in r²SCAN's bands or a semimetal's gap on the k-mesh. They aren't statistical, and leave out the method's own error."}, "search": ["the learned potential PET-MAD, with D3's dispersion, relaxed 32 placings, and has a work of separation of 1.25 J/m² for this one", "CuInSe₂ ends, before relaxing and in one cell of its face, in CuInSe₂, CuInSe₂ at 2.2 Å", "BaNbO₃ ends, before relaxing and in one cell of its face, in O, BaNbO at 1.4 Å, O₂ at 2.9 Å (the cut goes through a plane of O₂, and leaves it partly filled, with O)"], "other_endings": [], "bonding": "shortest distance across 2.23 Å (O–In, the film's atom first); contacts within 1.17 times their covalent radii and 0.7 Å of both atoms' shortest: O–In 4.2 per nm² at 2.23–2.25 Å, Nb–Se 4.2 per nm² at 2.85–2.88 Å, Ba–Se 8.4 per nm² at 3.28–3.47 Å", "structure": {"cell_A": [[7.103, 0.0, 0.0], [-2.39, 6.689, 0.0], [0.0, 0.0, 46.08]], "symbols": "Se Cu In Se Se Cu In Se Se Cu In Se Se Cu In Se Se Cu In Se Se Cu In Se Se Cu In Se Se Cu In Se Se Cu In Se Se Cu In Se Se Cu In Se O Ba Nb O O O Ba Nb O O O Ba Nb O O O Ba Nb O O O Ba Nb O O O Ba Nb O O O Ba Nb O O O Ba Nb O O", "substrate_atoms": 44, "positions_from_the_learned_potential_A": [[4.72, 4.08, 6.7], [2.67, 3.07, 7.42], [-1.91, 6.52, 7.4], [2.55, 0.93, 6.53], [1.19, 4.34, 8.74], [3.31, 0.13, 8.64], [5.92, 3.27, 8.84], [5.73, 0.69, 8.98], [2.28, 0.76, 10.74], [4.7, 6.68, 10.85], [2.36, 3.38, 10.87], [4.8, 4.27, 11.0], [5.99, 0.94, 12.79], [-1.2, 3.34, 12.92], [3.55, -0.0, 12.92], [1.1, 4.08, 13.04], [4.65, 4.08, 14.84], [2.36, 3.34, 14.96], [0.0, 0.0, 14.96], [2.44, 0.94, 15.08], [1.24, 4.28, 16.88], [3.55, 0.0, 17.01], [5.91, 3.34, 17.01], [5.85, 0.74, 17.13], [2.29, 0.74, 18.93], [0.0, 0.0, 19.05], [2.36, 3.34, 19.05], [4.79, 4.28, 19.18], [5.99, 0.94, 20.97], [-1.2, 3.34, 21.1], [3.55, -0.0, 21.1], [1.1, 4.08, 21.22], [4.63, 4.05, 23.01], [2.36, 3.32, 23.1], [-2.37, 6.66, 23.11], [2.44, 0.94, 23.29], [1.22, 4.37, 24.94], [3.57, 0.05, 25.2], [-1.11, 3.24, 25.05], [5.93, 0.67, 25.38], [2.56, 0.8, 27.32], [-1.84, 6.44, 26.73], [2.15, 3.48, 27.15], [4.86, 4.16, 27.26], [2.44, 0.8, 39.55], [2.47, 3.29, 38.47], [3.57, 0.01, 38.35], [4.91, 1.57, 38.31], [0.22, 2.37, 36.96], [2.6, 0.69, 36.78], [4.92, 1.56, 35.46], [1.35, 1.58, 35.46], [2.52, 3.25, 35.47], [2.53, 0.74, 34.01], [0.15, 2.42, 34.01], [2.54, 3.23, 32.58], [1.33, 6.6, 32.56], [4.89, 1.58, 32.54], [0.2, 2.39, 31.19], [2.54, 0.68, 31.06], [4.97, 1.56, 29.38], [1.3, 1.64, 29.72], [2.7, 3.12, 29.85], [0.39, 2.73, 28.46], [4.8, 4.15, 39.55], [-2.27, 6.63, 38.47], [-1.18, 3.36, 38.35], [0.16, 4.92, 38.31], [2.57, 5.72, 36.96], [4.96, 4.04, 36.78], [0.17, 4.91, 35.46], [3.7, 4.92, 35.46], [-2.22, 6.6, 35.47], [4.89, 4.09, 34.01], [2.51, 5.76, 34.01], [-2.21, 6.6, 32.59], [-1.02, 3.24, 32.55], [0.15, 4.92, 32.57], [2.55, 5.73, 31.18], [4.95, 4.09, 31.05], [0.04, 5.01, 29.64], [3.62, 4.96, 29.74], [-2.31, 6.65, 29.71], [2.32, 5.36, 28.42]], "relaxed_positions_A": [[4.72, 4.08, 6.7], [2.67, 3.07, 7.42], [-1.91, 6.52, 7.4], [2.55, 0.93, 6.53], [1.19, 4.34, 8.74], [3.31, 0.13, 8.64], [5.92, 3.27, 8.84], [5.73, 0.69, 8.98], [2.28, 0.76, 10.74], [4.7, 6.68, 10.85], [2.36, 3.38, 10.87], [4.8, 4.27, 11.0], [5.99, 0.94, 12.79], [-1.2, 3.34, 12.92], [3.55, 0.0, 12.92], [1.1, 4.08, 13.04], [4.65, 4.08, 14.84], [2.36, 3.34, 14.96], [0.0, 0.0, 14.96], [2.44, 0.94, 15.08], [1.24, 4.28, 16.88], [3.55, 0.0, 17.01], [5.91, 3.34, 17.01], [5.85, 0.74, 17.13], [2.29, 0.74, 18.93], [0.0, 0.0, 19.05], [2.36, 3.34, 19.05], [4.79, 4.28, 19.18], [5.99, 0.94, 20.97], [-1.2, 3.34, 21.1], [3.55, 0.0, 21.1], [1.1, 4.08, 21.22], [4.65, 4.04, 23.02], [2.37, 3.32, 23.1], [-2.37, 6.65, 23.12], [2.44, 0.94, 23.29], [1.23, 4.34, 24.97], [3.54, 0.02, 25.22], [-1.11, 3.24, 25.1], [5.9, 0.65, 25.36], [2.57, 0.84, 27.31], [-1.83, 6.49, 26.69], [2.14, 3.49, 27.21], [4.83, 4.21, 27.26], [2.43, 0.82, 39.55], [2.46, 3.3, 38.47], [3.55, 0.03, 38.35], [4.89, 1.58, 38.31], [0.2, 2.39, 36.96], [2.58, 0.71, 36.78], [4.9, 1.57, 35.46], [1.33, 1.59, 35.46], [2.51, 3.26, 35.47], [2.52, 0.76, 34.01], [0.14, 2.43, 34.01], [2.52, 3.25, 32.58], [1.31, 6.61, 32.57], [4.88, 1.59, 32.54], [0.18, 2.41, 31.17], [2.52, 0.7, 31.07], [4.95, 1.58, 29.45], [1.29, 1.64, 29.72], [2.68, 3.14, 29.86], [0.4, 2.75, 28.43], [4.78, 4.16, 39.55], [-2.29, 6.65, 38.47], [-1.2, 3.37, 38.35], [0.14, 4.93, 38.31], [2.56, 5.73, 36.96], [4.94, 4.05, 36.78], [0.16, 4.92, 35.46], [3.69, 4.94, 35.46], [-2.24, 6.61, 35.47], [4.87, 4.1, 34.01], [2.5, 5.77, 34.01], [-2.23, 6.61, 32.6], [-1.04, 3.25, 32.56], [0.13, 4.94, 32.57], [2.53, 5.74, 31.18], [4.93, 4.1, 31.06], [0.04, 5.0, 29.67], [3.61, 4.97, 29.75], [-2.32, 6.66, 29.71], [2.29, 5.35, 28.42]], "largest_force_eV_per_A": 0.022}, "notes_on_the_results": {"warnings": ["r²SCAN all but closes CuInSe₂'s gap, so its edges are less sure.", "The Fermi level has reached r²SCAN's own conduction band, whose carriers hold it back, so the barriers are less sure. The edges are read just behind the relaxed atoms.", "A negative barrier's size isn't reliable, since the edges were corrected after the charge had settled, and the k-mesh misses the band's extremum. It means that there is little or no barrier, and that the other is about the gap."]}, "run_times": ["structure search with the learned potential PET-MAD and D3 (84 atoms): 255 s on 16 vCPUs (AMD EPYC).", "r²SCAN+rVV10 potentials and edges of a bulk crystal in our DFT code (8 atoms): 10 s on 16 vCPUs (AMD EPYC).", "HSE06 band edges of a bulk crystal in our DFT code (8 atoms): 13 s on 16 vCPUs (AMD EPYC).", "r²SCAN+rVV10 relaxation of a slab in our DFT code, 3 runs (40 to 84 atoms): 74 to 388 s each on 16 vCPUs (AMD EPYC).", "r²SCAN+rVV10 single point of a slab in our DFT code, 3 runs (40 to 84 atoms): 57 to 341 s each on 16 vCPUs (AMD EPYC)."]}